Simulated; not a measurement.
{"series": "Adsorption of the compounds MCl4 on fluorinated α-Al₂O₃(0001), with 15.3 bridging F per nm², beyond DFT", "what_changes": "the central atom M", "about": "These values are gathered from the members' own records, and the series may have further members that aren't given here. A pair of members is compared in the methods that have both. The methods disagree on it if two put it in opposite orders, each by more than any stated margin, and it's otherwise too close to tell if one is within that margin. Signs are counted likewise. A percentage is null where the mean size is within the margin. Agreement between methods doesn't show that they're right.", "quantities": [{"quantity": "adsorption energy, in eV", "methods_and_checks": ["Plane-wave PAW DFT, with one adsorbate in a periodic slab's cell. A learned potential proposed the poses, r²SCAN+rVV10 relaxed the best, and the other functionals took its lowest structure, which they relaxed again on metals and left as it was elsewhere, so another form may be lower in them. Each value is for the lowest structure found in which the adsorbate stays whole, counted from the clean slab and the free adsorbate, and is negative for binding. A member that reacted in every start, or in effect in its lowest structure, is missing. Reactions weren't searched for and no barrier was calculated, so a member with no remark on a lower product may be only metastable too. Members can also differ in their cell, as each one's coverage shows, and unlike surfaces in their slab's thickness and in how fully they're ended. The methods beyond DFT are single points on r²SCAN+rVV10's structures. The RPA takes the whole slab and PBEsol's orbitals, and rSE adds renormalised single excitations. A CCSD(T)-corrected value is RPA+rSE's on the slab, or failing that r²SCAN+rVV10's, plus CCSD(T)'s difference from it on a capped cluster."], "members": [{"member": "SiCl4", "note": "0.7 per nm²; no bond to the surface; in r²SCAN+rVV10 its class is unchecked against measurements; in RPA+rSE its class is unchecked against measurements", "RPA+rSE": -0.27, "RPA": -0.22, "r²SCAN+rVV10": -0.33, "rev-vdW-DF2": -0.28, "RPBE-D3": -0.34, "HSE06-D3": -0.45, "ωB97M-V": -0.36}, {"member": "TiCl4", "note": "0.7 per nm²; no bond to the surface; in r²SCAN+rVV10 its class is unchecked against measurements; in RPA+rSE its class is unchecked against measurements", "RPA+rSE": -0.3, "RPA": -0.24, "r²SCAN+rVV10": -0.34, "rev-vdW-DF2": -0.29, "RPBE-D3": -0.37, "HSE06-D3": -0.51, "ωB97M-V": -0.37}, {"member": "ZrCl4", "note": "0.7 per nm²; no bond to the surface; in r²SCAN+rVV10 its class is unchecked against measurements; in RPA+rSE its class is unchecked against measurements", "RPA+rSE": -0.31, "RPA": -0.25, "r²SCAN+rVV10": -0.36, "rev-vdW-DF2": -0.3, "RPBE-D3": -0.39, "HSE06-D3": -0.55, "ωB97M-V": -0.39}, {"member": "HfCl4", "note": "0.7 per nm²; no bond to the surface; in r²SCAN+rVV10 its class is unchecked against measurements; in RPA+rSE its class is unchecked against measurements", "RPA+rSE": -0.31, "RPA": -0.24, "r²SCAN+rVV10": -0.36, "rev-vdW-DF2": -0.3, "RPBE-D3": -0.39, "HSE06-D3": -0.54, "ωB97M-V": -0.39}], "agreement": {"margin": 0.05, "all methods": {"on_each_member's_sign": {"agree": 4, "disagree": 0}, "on_each_pair's_order": {"agree": 0, "disagree": 0, "too_close_to_tell": 6}}, "RPA against RPA+rSE": {"on_each_member's_sign": {"agree": 4, "disagree": 0}, "on_each_pair's_order": {"agree": 0, "disagree": 0, "too_close_to_tell": 6}, "mean_difference": 0.06, "mean_absolute_difference_as_percent_of_the_mean_size": 20.2, "mean_absolute_difference_in_changes_between_members_as_percent_of_their_mean_size": null}, "r²SCAN+rVV10 against RPA+rSE": {"on_each_member's_sign": {"agree": 4, "disagree": 0}, "on_each_pair's_order": {"agree": 0, "disagree": 0, "too_close_to_tell": 6}, "mean_difference": -0.05, "mean_absolute_difference_as_percent_of_the_mean_size": 16.8, "mean_absolute_difference_in_changes_between_members_as_percent_of_their_mean_size": null}, "rev-vdW-DF2 against RPA+rSE": {"on_each_member's_sign": {"agree": 4, "disagree": 0}, "on_each_pair's_order": {"agree": 0, "disagree": 0, "too_close_to_tell": 6}, "mean_difference": 0.005, "mean_absolute_difference_as_percent_of_the_mean_size": 3.4, "mean_absolute_difference_in_changes_between_members_as_percent_of_their_mean_size": null}, "RPBE-D3 against RPA+rSE": {"on_each_member's_sign": {"agree": 4, "disagree": 0}, "on_each_pair's_order": {"agree": 0, "disagree": 0, "too_close_to_tell": 6}, "mean_difference": -0.075, "mean_absolute_difference_as_percent_of_the_mean_size": 25.2, "mean_absolute_difference_in_changes_between_members_as_percent_of_their_mean_size": null}, "HSE06-D3 against RPA+rSE": {"on_each_member's_sign": {"agree": 4, "disagree": 0}, "on_each_pair's_order": {"agree": 0, "disagree": 0, "too_close_to_tell": 6}, "mean_difference": -0.215, "mean_absolute_difference_as_percent_of_the_mean_size": 72.3, "mean_absolute_difference_in_changes_between_members_as_percent_of_their_mean_size": null}, "ωB97M-V against RPA+rSE": {"on_each_member's_sign": {"agree": 4, "disagree": 0}, "on_each_pair's_order": {"agree": 0, "disagree": 0, "too_close_to_tell": 6}, "mean_difference": -0.08, "mean_absolute_difference_as_percent_of_the_mean_size": 26.9, "mean_absolute_difference_in_changes_between_members_as_percent_of_their_mean_size": null}}}]}